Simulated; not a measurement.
{"material": "R-3m YOF(0001) on I4₁/amd HfSiO₄(100)", "family": "junctions of semiconductors and insulators", "design": {"substrate": "HfSiO4", "film": "YOF", "fit": 1}, "method": "One abrupt interface between two stoichiometric slabs in vacuum, at 0 K, with the film strained to the substrate. Indices are on the axes of each space group's standard setting. Each crystal was relaxed beforehand in r²SCAN+rVV10 in VASP. The learned potential PET-MAD ranked its faces and endings, and with D3 chose the arrangement, and but for magnetic metals and some other magnets set the film's thinning and inner displacements and each slab's far face, which DFT holds as they are. r²SCAN+rVV10 in our DFT code (PAW, 480 eV, dipole correction) relaxed up to 6 Å on each side of the interface, and the same atoms of each slab alone, for up to three pairs of endings. The values are those of the pair with the highest work of separation less the cost of its two cuts, which is the potential's less what the bare slabs gain in DFT. Band edges are those of the unstrained bulk crystals in HSE06, plus any spin–orbit shift from r²SCAN in VASP, lined up by the atoms' potentials in each slab's middle, and followed to the interface along any field there.", "check_against_measurements": {"summary": "The valence offsets were compared with published measurements on 103 pairs, whatever face was measured, and the conduction offsets on 40, many of them derived from measured gaps. They were 0.91 and 0.93 eV off (root mean square). Half of the valence offsets were within 0.38 eV, but 19 missed by over 1 eV, and the worst by 3.9 eV. Sorted afterwards, those with a face that is said to be made neutral by a partly filled plane, or with a warning of a field, did no better than predicting no change, and those with a gap of over 6 eV were about 1.2 eV off. The work and the dipole are unchecked. About a fifth of the library was added after this comparison: most of its magnets, ordered alloys and semimetals, every crystal of over 24 atoms, and those with Pr, Nd or a noble gas.", "properties": {"valence offset": {"bar": "missed, with a mean error in a change of 0.92 eV, against a bar of 0.35 and 1.76 for predicting no change", "least_change_taken_as_resolved": "0.95 eV"}, "conduction offset": {"bar": "missed, with a mean error in a change of 0.70 eV, against a bar of 0.35 and 1.42 for predicting no change", "least_change_taken_as_resolved": "0.95 eV"}}}, "known_limit": "Our DFT code often warns that a k-mesh, which is shifted off Γ, lacks the crystal's symmetry. For 107 bulk crystals with that warning, the HSE06 gaps were within 0.1 eV of VASP's. Its effect on the slabs is untested.", "warnings": ["Nothing tests how far the two crystals would react in time, or whether this interface could be grown. Other faces, endings or oxygen contents can give very different values."], "caution": "Some of these results are doubtful; see the notes after them.", "substrate": {"formula": "HfSiO4", "space_group": "I4_1/amd", "lattice_lengths_A": [6.557, 6.557, 5.963], "face": "(100)", "cells_in_the_ending": 1, "outer_planes_before_relaxing": "O₂, Hf₂Si₂O₄ at 1.2 Å, O₂ at 2.4 Å", "on_the_relaxed_bare_face": "each element's outermost atom lies at a depth of 0.0 Å for O, 1.1 Å for Si and 1.2 Å for Hf", "hse06_gap_eV": 7.29, "r2scan_rvv10_gap_without_spin_orbit_coupling_eV": 6.06, "spin_orbit_coupling_included": true, "bare_ionisation_energy_eV": 9.16, "bare_electron_affinity_eV": 1.87}, "film": {"formula": "YOF", "space_group": "R-3m", "lattice_lengths_A": [3.786, 3.786, 18.832], "face": "(0001)", "cells_in_the_ending": 1, "outer_planes_before_relaxing": "F, Y at 1.0 Å, O at 1.6 Å", "on_the_relaxed_bare_face": "each element's outermost atom lies at a depth of 0.0 Å for F, 1.0 Å for Y and 1.6 Å for O", "note": "The lattice lengths are the unstrained crystal's, and the bare levels the strained film's.", "hse06_gap_eV": 6.66, "r2scan_rvv10_gap_without_spin_orbit_coupling_eV": 5.47, "spin_orbit_coupling_included": true, "bare_ionisation_energy_eV": 7.46, "bare_electron_affinity_eV": 0.8}, "fit": "6 cells of YOF(0001) on 2 of HfSiO₄(100), with [10-10] along [010], in 78.2 Å² and 252 atoms; the film is strained by +5.0% and +0.0% in the plane and −2.0% along its normal", "values": {"valence_offset_eV": 0.7, "conduction_offset_eV": 0.07, "work_of_separation_J_per_m2": 1.11, "shortest_distance_across_A": 1.97, "interface_dipole_eV": -1.0, "alignment": "between types I and II, as the two conduction edges are nearly level"}, "standard_errors": {}, "definitions": {"valence_offset_eV": "The film's valence edge less the substrate's.", "conduction_offset_eV": "The film's conduction edge less the substrate's.", "work_of_separation_J_per_m2": "The energy to part the interface into two relaxed slabs, with the film still strained.", "shortest_distance_across_A": "The shortest distance between an atom of the substrate and one of the film.", "interface_dipole_eV": "How far joining raises the film's levels against the substrate's, from where a common vacuum level puts them."}, "search": ["the learned potential PET-MAD, with D3's dispersion, relaxed 32 placings, and has a work of separation of 1.06 J/m² for this one", "HfSiO₄ ends, before relaxing and in one cell of its face, in O₂, Hf₂Si₂O₄ at 1.2 Å, O₂ at 2.4 Å", "YOF ends, before relaxing and in one cell of its face, in F, Y at 1.0 Å, O at 1.6 Å"], "other_endings": [], "bonding": "shortest distance across 1.97 Å (F–Hf, the film's atom first); contacts within 1.17 times their covalent radii and 0.7 Å of both atoms' shortest: F–Hf 5.1 per nm² at 1.97–2.22 Å, Y–O 5.1 per nm² at 2.42–2.56 Å", "structure": {"cell_A": [[0.0, 6.557, 0.0], [-11.925, 0.0, 0.0], [0.0, 0.0, 50.4]], "symbols": "O O Hf Hf Si Si O O O O O O O O Hf Hf Si Si O O O O O O O O Hf Hf Si Si O O O O O O O O Hf Hf Si Si O O O O O O O O Hf Hf Si Si O O O O O O O O Hf Hf Si Si O O O O O O O O Hf Hf Si Si O O O O O O O O Hf Hf Si Si O O O O O O O O Hf Hf Si Si O O O O O O O O Hf Hf Si Si O O O O O O O O Hf Hf Si Si O O O O O O O O Hf Hf Si Si O O O O O O F Y O O Y F F Y O O Y F F Y O O Y F F Y O O Y F F Y O O Y F F Y O O Y F F Y O O Y F F Y O O Y F F Y O O Y F F Y O O Y F F Y O O Y F F Y O O Y F F Y O O Y F F Y O O Y F F Y O O Y F F Y O O Y F F Y O O Y F F Y O O Y F", "substrate_atoms": 144, "positions_from_the_learned_potential_A": [[-1.24, 3.28, 6.61], [-0.25, 0.0, 6.61], [-4.54, 6.56, 7.84], [-2.91, 3.28, 7.84], [-6.0, 3.28, 7.66], [-1.46, 6.55, 7.67], [-4.85, 2.09, 7.66], [-2.6, 1.18, 7.66], [-4.85, 4.46, 7.66], [-2.6, 5.37, 7.66], [-0.48, 6.56, 9.01], [-1.02, 3.28, 9.01], [-4.08, 6.56, 9.86], [-3.38, 3.28, 9.86], [-1.47, 3.28, 11.06], [-5.98, 6.56, 11.06], [-2.99, 6.56, 11.07], [-4.46, 3.28, 11.07], [-1.92, 5.34, 11.08], [-5.53, 4.49, 11.08], [-1.92, 1.21, 11.08], [-5.54, 2.06, 11.08], [-3.4, 3.28, 12.29], [-4.06, 6.56, 12.29], [-1.08, 3.28, 13.14], [-0.41, 6.56, 13.14], [-4.47, 6.56, 14.35], [-2.98, 3.28, 14.35], [-5.96, 3.28, 14.35], [-1.49, 6.56, 14.35], [-4.89, 2.07, 14.35], [-2.57, 1.21, 14.35], [-4.89, 4.49, 14.35], [-2.57, 5.34, 14.35], [-0.41, 0.0, 15.57], [-1.08, 3.28, 15.57], [-4.06, 6.56, 16.42], [-3.4, 3.28, 16.42], [-1.49, 3.28, 17.63], [-5.96, 6.56, 17.63], [-2.98, 6.56, 17.63], [-4.47, 3.28, 17.63], [-1.9, 5.34, 17.63], [-5.55, 4.49, 17.63], [-1.9, 1.21, 17.63], [-5.55, 2.07, 17.63], [-3.4, 3.28, 18.85], [-4.06, 6.56, 18.85], [-1.08, 3.28, 19.7], [-0.41, 6.56, 19.7], [-4.47, 0.0, 20.91], [-2.99, 3.28, 20.91], [-5.98, 3.28, 20.92], [-1.48, 6.56, 20.91], [-4.89, 2.07, 20.92], [-2.57, 1.21, 20.92], [-4.9, 4.49, 20.92], [-2.57, 5.35, 20.92], [-0.4, 6.56, 22.12], [-1.09, 3.27, 22.09], [-4.05, 0.0, 23.02], [-3.41, 3.29, 23.01], [-1.51, 3.26, 24.11], [-5.93, 6.54, 24.12], [-2.97, 6.55, 24.26], [-4.47, 3.28, 24.26], [-1.88, 5.34, 24.2], [-5.56, 4.49, 24.2], [-1.89, 1.21, 24.17], [-5.57, 2.07, 24.21], [-3.49, 3.24, 25.53], [-3.88, 6.48, 25.56], [-7.2, 3.28, 6.61], [-6.21, 0.0, 6.61], [-10.51, 6.56, 7.84], [-8.87, 3.28, 7.84], [-0.04, 3.28, 7.66], [-7.42, 6.55, 7.67], [-10.82, 2.09, 7.66], [-8.56, 1.18, 7.66], [-10.82, 4.46, 7.66], [-8.56, 5.37, 7.66], [-6.44, 6.56, 9.01], [-6.98, 3.28, 9.01], [-10.04, 6.56, 9.86], [-9.34, 3.28, 9.86], [-7.43, 3.28, 11.06], [-0.02, 6.56, 11.06], [-8.95, 6.56, 11.07], [-10.43, 3.28, 11.07], [-7.88, 5.34, 11.08], [-11.5, 4.49, 11.08], [-7.88, 1.21, 11.08], [-11.5, 2.06, 11.08], [-9.36, 3.28, 12.29], [-10.02, 6.56, 12.29], [-7.04, 3.28, 13.14], [-6.38, 6.56, 13.14], [-10.43, 6.56, 14.35], [-8.94, 3.28, 14.35], [-11.92, 3.28, 14.35], [-7.45, 6.56, 14.35], [-10.85, 2.07, 14.35], [-8.53, 1.21, 14.35], [-10.85, 4.49, 14.35], [-8.53, 5.34, 14.35], [-6.38, 0.0, 15.57], [-7.04, 3.28, 15.57], [-10.02, 6.56, 16.42], [-9.36, 3.28, 16.42], [-7.45, 3.28, 17.63], [-11.92, 6.56, 17.63], [-8.94, 6.56, 17.63], [-10.43, 3.28, 17.63], [-7.87, 5.34, 17.63], [-11.51, 4.49, 17.63], [-7.87, 1.21, 17.63], [-11.51, 2.07, 17.63], [-9.36, 3.28, 18.85], [-10.02, 6.56, 18.85], [-7.04, 3.28, 19.7], [-6.38, 6.56, 19.7], [-10.43, 0.0, 20.92], [-8.95, 3.28, 20.93], [-11.92, 3.28, 20.9], [-7.46, 0.0, 20.89], [-10.85, 2.07, 20.91], [-8.53, 1.22, 20.9], [-10.85, 4.49, 20.91], [-8.52, 5.34, 20.9], [-6.39, 0.01, 22.11], [-7.05, 3.28, 22.14], [-9.99, 0.0, 22.96], [-9.35, 3.27, 23.02], [-7.48, 3.26, 24.21], [-11.91, 6.53, 24.18], [-8.99, 6.53, 24.25], [-10.42, 3.25, 24.26], [-7.87, 5.34, 24.26], [-11.5, 4.45, 24.14], [-7.91, 1.2, 24.25], [-11.51, 2.04, 24.22], [-9.36, 3.22, 25.49], [-10.16, 6.42, 25.36], [-2.64, 5.51, 43.79], [-0.66, 0.09, 42.78], [-0.66, 4.43, 42.24], [-0.66, 0.11, 40.56], [-10.6, 1.18, 40.02], [-2.64, 5.58, 39.0], [-2.64, 1.22, 37.64], [-2.64, 5.59, 36.63], [-0.66, 0.11, 36.1], [-2.64, 5.6, 34.39], [-0.66, 0.11, 33.86], [-0.66, 4.48, 32.85], [-0.67, 0.12, 31.48], [-10.58, 1.29, 30.49], [-2.65, 5.61, 29.88], [-2.69, 1.03, 28.1], [-2.65, 5.49, 27.54], [-0.61, 0.11, 26.33], [-6.62, 5.51, 43.79], [-4.63, 0.09, 42.78], [-4.63, 4.43, 42.24], [-4.63, 0.11, 40.56], [-2.65, 1.18, 40.02], [-6.62, 5.58, 39.0], [-6.62, 1.22, 37.64], [-6.62, 5.59, 36.63], [-4.63, 0.11, 36.1], [-6.62, 5.6, 34.39], [-4.63, 0.11, 33.86], [-4.63, 4.48, 32.85], [-4.62, 0.16, 31.45], [-2.68, 1.23, 30.45], [-6.67, 5.63, 29.99], [-6.5, 1.4, 28.28], [-6.76, 5.6, 27.83], [-6.28, 0.19, 26.06], [-4.63, 2.23, 43.79], [-2.65, 3.37, 42.78], [-2.64, 1.15, 42.24], [-2.64, 3.39, 40.56], [-0.66, 4.46, 40.02], [-4.63, 2.3, 39.0], [-4.63, 4.5, 37.64], [-4.63, 2.31, 36.63], [-2.65, 3.38, 36.1], [-4.63, 2.32, 34.39], [-2.64, 3.39, 33.86], [-2.64, 1.2, 32.85], [-2.65, 3.46, 31.48], [-0.67, 4.57, 30.42], [-4.58, 2.35, 29.92], [-4.79, 4.63, 28.09], [-4.55, 2.37, 27.65], [-2.64, 3.42, 28.33], [-10.59, 5.51, 43.79], [-8.61, 0.09, 42.78], [-8.61, 4.43, 42.24], [-8.61, 0.11, 40.56], [-6.62, 1.18, 40.02], [-10.6, 5.58, 39.0], [-10.59, 1.22, 37.64], [-10.59, 5.59, 36.63], [-8.61, 0.11, 36.1], [-10.59, 5.6, 34.39], [-8.61, 0.11, 33.86], [-8.61, 4.48, 32.85], [-8.61, 0.17, 31.52], [-6.59, 1.31, 30.48], [-10.53, 5.72, 29.94], [-10.66, 1.42, 28.17], [-10.53, 5.76, 27.66], [-8.54, 0.22, 27.14], [-8.6, 2.23, 43.79], [-6.62, 3.37, 42.78], [-6.62, 1.15, 42.24], [-6.62, 3.39, 40.56], [-4.64, 4.46, 40.02], [-8.61, 2.3, 39.0], [-8.61, 4.5, 37.64], [-8.61, 2.31, 36.63], [-6.62, 3.38, 36.1], [-8.61, 2.32, 34.39], [-6.62, 3.39, 33.86], [-6.62, 1.2, 32.85], [-6.61, 3.44, 31.47], [-4.58, 4.54, 30.42], [-8.61, 2.31, 29.95], [-8.68, 4.48, 28.24], [-8.56, 2.34, 27.7], [-6.87, 3.39, 26.3], [-0.65, 2.23, 43.79], [-10.6, 3.37, 42.78], [-10.59, 1.15, 42.24], [-10.6, 3.39, 40.56], [-8.61, 4.46, 40.02], [-0.66, 2.3, 39.0], [-0.66, 4.5, 37.64], [-0.66, 2.31, 36.63], [-10.6, 3.38, 36.1], [-0.66, 2.32, 34.39], [-10.59, 3.39, 33.86], [-10.6, 1.2, 32.85], [-10.6, 3.48, 31.45], [-8.65, 4.55, 30.5], [-0.69, 2.3, 30.0], [-0.41, 4.61, 28.21], [-0.75, 2.26, 27.83], [-0.98, 3.46, 26.04]], "relaxed_positions_A": [[-1.24, 3.28, 6.61], [-0.25, 0.0, 6.61], [-4.54, 6.56, 7.84], [-2.91, 3.28, 7.84], [-6.0, 3.28, 7.66], [-1.46, 6.55, 7.67], [-4.85, 2.09, 7.66], [-2.6, 1.18, 7.66], [-4.85, 4.46, 7.66], [-2.6, 5.37, 7.66], [-0.48, 6.56, 9.01], [-1.02, 3.28, 9.01], [-4.08, 6.56, 9.86], [-3.38, 3.28, 9.86], [-1.47, 3.28, 11.06], [-5.98, 6.56, 11.06], [-2.99, 6.56, 11.07], [-4.46, 3.28, 11.07], [-1.92, 5.34, 11.08], [-5.53, 4.49, 11.08], [-1.92, 1.21, 11.08], [-5.54, 2.06, 11.08], [-3.4, 3.28, 12.29], [-4.06, 6.56, 12.29], [-1.08, 3.28, 13.14], [-0.41, 6.56, 13.14], [-4.47, 6.56, 14.35], [-2.98, 3.28, 14.35], [-5.96, 3.28, 14.35], [-1.49, 6.56, 14.35], [-4.89, 2.07, 14.35], [-2.57, 1.21, 14.35], [-4.89, 4.49, 14.35], [-2.57, 5.34, 14.35], [-0.41, 0.0, 15.57], [-1.08, 3.28, 15.57], [-4.06, 6.56, 16.42], [-3.4, 3.28, 16.42], [-1.49, 3.28, 17.63], [-5.96, 6.56, 17.63], [-2.98, 6.56, 17.63], [-4.47, 3.28, 17.63], [-1.9, 5.34, 17.63], [-5.55, 4.49, 17.63], [-1.9, 1.21, 17.63], [-5.55, 2.07, 17.63], [-3.4, 3.28, 18.85], [-4.06, 6.56, 18.85], [-1.08, 3.28, 19.7], [-0.41, 6.56, 19.7], [-4.46, 0.0, 20.92], [-3.0, 3.28, 20.92], [-5.98, 3.28, 20.92], [-1.49, 6.56, 20.91], [-4.89, 2.07, 20.92], [-2.57, 1.21, 20.92], [-4.9, 4.49, 20.92], [-2.57, 5.35, 20.92], [-0.4, 6.56, 22.12], [-1.09, 3.27, 22.1], [-4.04, 0.01, 23.02], [-3.41, 3.29, 23.01], [-1.51, 3.26, 24.11], [-5.92, 6.55, 24.13], [-2.97, 6.55, 24.26], [-4.47, 3.28, 24.26], [-1.88, 5.34, 24.21], [-5.56, 4.49, 24.2], [-1.9, 1.21, 24.18], [-5.57, 2.07, 24.21], [-3.49, 3.24, 25.54], [-3.9, 6.48, 25.55], [-7.2, 3.28, 6.61], [-6.21, 0.0, 6.61], [-10.51, 6.56, 7.84], [-8.87, 3.28, 7.84], [-0.04, 3.28, 7.66], [-7.42, 6.55, 7.67], [-10.82, 2.09, 7.66], [-8.56, 1.18, 7.66], [-10.82, 4.46, 7.66], [-8.56, 5.37, 7.66], [-6.44, 6.56, 9.01], [-6.98, 3.28, 9.01], [-10.04, 6.56, 9.86], [-9.34, 3.28, 9.86], [-7.43, 3.28, 11.06], [-0.02, 6.56, 11.06], [-8.95, 6.56, 11.07], [-10.43, 3.28, 11.07], [-7.88, 5.34, 11.08], [-11.5, 4.49, 11.08], [-7.88, 1.21, 11.08], [-11.5, 2.06, 11.08], [-9.36, 3.28, 12.29], [-10.02, 6.56, 12.29], [-7.04, 3.28, 13.14], [-6.38, 6.56, 13.14], [-10.43, 6.56, 14.35], [-8.94, 3.28, 14.35], [-11.92, 3.28, 14.35], [-7.45, 6.56, 14.35], [-10.85, 2.07, 14.35], [-8.53, 1.21, 14.35], [-10.85, 4.49, 14.35], [-8.53, 5.34, 14.35], [-6.38, 0.0, 15.57], [-7.04, 3.28, 15.57], [-10.02, 6.56, 16.42], [-9.36, 3.28, 16.42], [-7.45, 3.28, 17.63], [-11.92, 6.56, 17.63], [-8.94, 6.56, 17.63], [-10.43, 3.28, 17.63], [-7.87, 5.34, 17.63], [-11.51, 4.49, 17.63], [-7.87, 1.21, 17.63], [-11.51, 2.07, 17.63], [-9.36, 3.28, 18.85], [-10.02, 6.56, 18.85], [-7.04, 3.28, 19.7], [-6.38, 6.56, 19.7], [-10.43, 0.0, 20.92], [-8.95, 3.28, 20.93], [-11.92, 3.28, 20.9], [-7.46, 0.0, 20.9], [-10.85, 2.07, 20.92], [-8.53, 1.22, 20.9], [-10.85, 4.49, 20.91], [-8.52, 5.34, 20.91], [-6.38, 0.01, 22.11], [-7.05, 3.28, 22.14], [-9.99, 0.0, 22.96], [-9.35, 3.27, 23.02], [-7.48, 3.27, 24.21], [-11.92, 6.53, 24.18], [-8.99, 6.53, 24.25], [-10.42, 3.25, 24.26], [-7.87, 5.34, 24.26], [-11.51, 4.46, 24.14], [-7.91, 1.2, 24.25], [-11.51, 2.04, 24.22], [-9.36, 3.22, 25.49], [-10.17, 6.42, 25.37], [-2.64, 5.5, 43.76], [-0.65, 0.09, 42.74], [-0.65, 4.43, 42.21], [-0.65, 0.11, 40.53], [-10.59, 1.18, 39.99], [-2.64, 5.57, 38.97], [-2.64, 1.22, 37.61], [-2.64, 5.59, 36.6], [-0.65, 0.1, 36.07], [-2.64, 5.59, 34.36], [-0.65, 0.11, 33.83], [-0.65, 4.48, 32.82], [-0.67, 0.12, 31.46], [-10.57, 1.29, 30.48], [-2.65, 5.61, 29.88], [-2.69, 1.03, 28.09], [-2.65, 5.48, 27.55], [-0.62, 0.11, 26.31], [-6.61, 5.5, 43.76], [-4.63, 0.09, 42.74], [-4.63, 4.43, 42.21], [-4.63, 0.11, 40.53], [-2.64, 1.18, 39.99], [-6.62, 5.57, 38.97], [-6.62, 1.22, 37.61], [-6.62, 5.59, 36.6], [-4.63, 0.1, 36.07], [-6.62, 5.59, 34.36], [-4.63, 0.11, 33.83], [-4.63, 4.48, 32.82], [-4.61, 0.15, 31.44], [-2.68, 1.23, 30.44], [-6.66, 5.63, 29.99], [-6.49, 1.4, 28.27], [-6.76, 5.6, 27.83], [-6.3, 0.18, 26.05], [-4.62, 2.23, 43.76], [-2.64, 3.36, 42.74], [-2.64, 1.15, 42.21], [-2.64, 3.39, 40.53], [-0.66, 4.46, 39.99], [-4.63, 2.29, 38.97], [-4.63, 4.49, 37.61], [-4.63, 2.31, 36.6], [-2.64, 3.38, 36.07], [-4.63, 2.31, 34.36], [-2.64, 3.39, 33.83], [-2.64, 1.2, 32.82], [-2.65, 3.45, 31.47], [-0.66, 4.57, 30.41], [-4.58, 2.35, 29.92], [-4.79, 4.63, 28.09], [-4.54, 2.37, 27.66], [-2.64, 3.42, 28.36], [-10.59, 5.5, 43.76], [-8.6, 0.09, 42.74], [-8.6, 4.43, 42.21], [-8.6, 0.11, 40.53], [-6.62, 1.18, 39.99], [-10.59, 5.57, 38.97], [-10.59, 1.22, 37.61], [-10.59, 5.59, 36.6], [-8.6, 0.1, 36.07], [-10.59, 5.59, 34.36], [-8.6, 0.11, 33.83], [-8.6, 4.48, 32.82], [-8.6, 0.17, 31.5], [-6.59, 1.3, 30.47], [-10.53, 5.71, 29.93], [-10.66, 1.42, 28.17], [-10.52, 5.76, 27.66], [-8.54, 0.21, 27.15], [-8.6, 2.23, 43.76], [-6.62, 3.36, 42.74], [-6.62, 1.15, 42.21], [-6.62, 3.39, 40.53], [-4.63, 4.46, 39.99], [-8.6, 2.29, 38.97], [-8.6, 4.49, 37.61], [-8.6, 2.31, 36.6], [-6.62, 3.38, 36.07], [-8.6, 2.31, 34.36], [-6.61, 3.39, 33.83], [-6.62, 1.2, 32.82], [-6.6, 3.43, 31.46], [-4.58, 4.54, 30.41], [-8.6, 2.31, 29.94], [-8.68, 4.48, 28.24], [-8.56, 2.34, 27.7], [-6.87, 3.39, 26.29], [-0.65, 2.23, 43.76], [-10.59, 3.36, 42.74], [-10.59, 1.15, 42.21], [-10.59, 3.39, 40.53], [-8.61, 4.46, 39.99], [-0.65, 2.29, 38.97], [-0.65, 4.49, 37.61], [-0.65, 2.31, 36.6], [-10.59, 3.38, 36.07], [-0.65, 2.31, 34.36], [-10.59, 3.39, 33.83], [-10.59, 1.2, 32.82], [-10.59, 3.47, 31.44], [-8.65, 4.54, 30.49], [-0.68, 2.3, 30.0], [-0.42, 4.61, 28.21], [-0.76, 2.25, 27.83], [-0.98, 3.44, 26.04]], "largest_force_eV_per_A": 0.05}, "notes_on_the_results": {"warnings": ["The joined cell has rearranged, moving an atom of F in YOF by 2.4 Å, and another search could end elsewhere.", "The crystals have begun to react or mix, and the values include that. These atoms have lost at least half of their shortest bonds to their own crystal, and are bonded to the other: 1 F of YOF (from Y to Hf)."]}, "run_times": ["structure search with the learned potential PET-MAD and D3 (252 atoms): 1,103 s on 16 vCPUs (AMD EPYC).", "r²SCAN+rVV10 potentials and edges of a bulk crystal in our DFT code, 2 runs (6 to 12 atoms): 7 to 11 s each on 16 vCPUs (AMD EPYC).", "HSE06 band edges of a bulk crystal in our DFT code, 2 runs (6 to 12 atoms): 9 to 29 s each on 16 vCPUs (AMD EPYC, Intel Xeon).", "r²SCAN+rVV10 relaxation of a slab in our DFT code, 3 runs (108 to 252 atoms): 93 to 855 s each on 16 vCPUs (AMD EPYC, Intel Xeon).", "r²SCAN+rVV10 single point of a slab in our DFT code, 3 runs (108 to 252 atoms): 55 to 540 s each on 16 vCPUs (Intel Xeon)."]}